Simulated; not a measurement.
{"series": "Wet etching by H₂F₃⁻, with 3 further water molecules: Si–N(SiH₃)₂, with NH₂ or F on the centre", "what_changes": "the number of F groups on the centre", "about": "These values are gathered from the members' own records, and the series may have further members that aren't given here. A pair of members is compared in the methods that have both. The methods disagree on it if two put it in opposite orders, each by more than any stated margin, and it's otherwise too close to tell if one is within that margin. Signs are counted likewise. A percentage is null where the mean size is within the margin. Agreement between methods doesn't show that they're right.", "quantities": [{"quantity": "the free-energy barrier at 25 °C, in kJ/mol, as the largest rise from the separate reactants, their complex or an intermediate", "methods_and_checks": ["Each cluster is a free molecule, whose name gives the bond that breaks after a dash, or as atoms 1 and 2 of its SMILES, and one step's rate isn't a film's etch rate. The functionals' values are def2-TZVPD single points by PySCF 2.15.1, in SMD water unless another continuum is named, on B3LYP-D4's structures, which a learned potential proposed, and with B3LYP-D4's vibrations. Any CCSD(T) is Psi4 1.11's DLPNO, with MP2's correction to the basis limit and ωB97M-V's solvation. The separate reactants are the cluster alone, and the etchant with its waters, each at 1 mol/L but for water, which is pure. Every method's barrier is along the path whose top is the lowest found by ωB97M-V, though it may start from a minimum beside that path, and every method's highest free energy is on that same path, which needn't be the lowest by the other methods. These calculations missed their check against measurements. ωB97M-V's barriers are 13 kJ/mol (17%) off on average for molecules in water, and order 49 of 53 clearly different pairs rightly, but its differences are about as far off as the measured ones are large. Against films' etch rates it's 27 kJ/mol (30%) off for Si, Ge and their compounds, and 44 (54%) too low for metals' oxides. It orders only 24 of 35 clear pairs of films rightly, and wrongly makes nitride faster than silica in dilute HF, and Ge slower than Si in H₂O₂."]}, {"quantity": "the path's highest free energy above the separate reactants at 25 °C, in kJ/mol", "methods_and_checks": ["Each cluster is a free molecule, whose name gives the bond that breaks after a dash, or as atoms 1 and 2 of its SMILES, and one step's rate isn't a film's etch rate. The functionals' values are def2-TZVPD single points by PySCF 2.15.1, in SMD water unless another continuum is named, on B3LYP-D4's structures, which a learned potential proposed, and with B3LYP-D4's vibrations. Any CCSD(T) is Psi4 1.11's DLPNO, with MP2's correction to the basis limit and ωB97M-V's solvation. The separate reactants are the cluster alone, and the etchant with its waters, each at 1 mol/L but for water, which is pure. Every method's barrier is along the path whose top is the lowest found by ωB97M-V, though it may start from a minimum beside that path, and every method's highest free energy is on that same path, which needn't be the lowest by the other methods. These calculations missed their check against measurements. ωB97M-V's barriers are 13 kJ/mol (17%) off on average for molecules in water, and order 49 of 53 clearly different pairs rightly, but its differences are about as far off as the measured ones are large. Against films' etch rates it's 27 kJ/mol (30%) off for Si, Ge and their compounds, and 44 (54%) too low for metals' oxides. It orders only 24 of 35 clear pairs of films rightly, and wrongly makes nitride faster than silica in dilute HF, and Ge slower than Si in H₂O₂."], "members": [{"member": "Si(NH₂)₃–N(SiH₃)₂", "ωB97M-V": 19.2, "PBE0-D3(BJ)": 27.6, "r²SCAN-D4": 16.9, "LC-ωPBE-D3(BJ)": 23.0, "ωB97M-V in C-PCM": 40.3}, {"member": "Si(NH₂)F₂–N(SiH₃)₂", "ωB97M-V": 34.9, "PBE0-D3(BJ)": 38.4, "r²SCAN-D4": 25.4, "LC-ωPBE-D3(BJ)": 41.1, "ωB97M-V in C-PCM": 41.6}, {"member": "SiF₃–N(SiH₃)₂", "ωB97M-V": 26.2, "PBE0-D3(BJ)": 39.7, "r²SCAN-D4": 27.8, "LC-ωPBE-D3(BJ)": 36.6, "ωB97M-V in C-PCM": 33.9}], "agreement": {"margin": 4.0, "all methods": {"on_each_member's_sign": {"agree": 3, "disagree": 0}, "on_each_pair's_order": {"agree": 0, "disagree": 1, "too_close_to_tell": 2}}, "PBE0-D3(BJ) against ωB97M-V": {"on_each_member's_sign": {"agree": 3, "disagree": 0}, "on_each_pair's_order": {"agree": 2, "disagree": 0, "too_close_to_tell": 1}, "mean_difference": 8.47, "mean_absolute_difference_as_percent_of_the_mean_size": 31.6, "mean_absolute_difference_in_changes_between_members_as_percent_of_their_mean_size": 63.7}, "r²SCAN-D4 against ωB97M-V": {"on_each_member's_sign": {"agree": 3, "disagree": 0}, "on_each_pair's_order": {"agree": 2, "disagree": 0, "too_close_to_tell": 1}, "mean_difference": -3.4, "mean_absolute_difference_as_percent_of_the_mean_size": 16.7, "mean_absolute_difference_in_changes_between_members_as_percent_of_their_mean_size": 70.7}, "LC-ωPBE-D3(BJ) against ωB97M-V": {"on_each_member's_sign": {"agree": 3, "disagree": 0}, "on_each_pair's_order": {"agree": 3, "disagree": 0}, "mean_difference": 6.8, "mean_absolute_difference_as_percent_of_the_mean_size": 25.4, "mean_absolute_difference_in_changes_between_members_as_percent_of_their_mean_size": 42.0}, "ωB97M-V in C-PCM against ωB97M-V": {"on_each_member's_sign": {"agree": 3, "disagree": 0}, "on_each_pair's_order": {"agree": 1, "disagree": 1, "too_close_to_tell": 1}, "mean_difference": 11.8, "mean_absolute_difference_as_percent_of_the_mean_size": 44.2, "mean_absolute_difference_in_changes_between_members_as_percent_of_their_mean_size": 91.7}}}]}